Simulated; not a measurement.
{"formula": "FrTaSiS5", "space_group": "P-1", "property": "effective masses", "method": {"name": "r²SCAN+rVV10 without spin–orbit coupling or phonons, as the bare bands' conductivity masses, averaged over each edge's carriers at 300 K", "program": "The DFT code and BoltzTraP2 26.3.1", "known_error": "In our tests against HSE06 with spin–orbit coupling, r²SCAN's mean masses were 8% off for the electrons of 12 semiconductors and 13% off for the holes of nine, which were mostly too light."}, "notes": ["A carrier's mass is the harmonic mean over directions.", "The distance to the next band is the least at one k-point, among the states within 0.1 eV of the edge.", "Spin–orbit coupling on its heavy atoms can change the masses markedly.", "Values are capped at 50 mₑ. A heavier mass is only rough, and the interpolation's noise can make it far too light.", "The remaining notes are on the crystal's structure and ground state.", "Nearly all the compounds of Fr from which the hull is built are copies of like elements' compounds, so a missing competing phase is likelier than usual.", "The gap in r²SCAN+rVV10 is typically 20 to 30% too narrow, by our tests."], "values": {"electron_mass_mₑ": 0.56, "electron_masses_by_direction_mₑ": {"at 5° from a": 0.23, "at 22° from b": 1.1, "normal to the ab plane": "over 50"}, "electron_density_of_states_mass_mₑ": 1.5, "effective_density_of_conduction_states_at_300_K_per_cm3": 4.6e+19, "conduction_bottom_at": "Γ", "distance_to_the_next_conduction_band_eV": 0.85, "hole_mass_mₑ": 1.4, "hole_masses_by_direction_mₑ": {"at 10° from c": 0.57, "at 9° from a": 3.2, "at 3° from the normal to the ac plane": 11}, "hole_density_of_states_mass_mₑ": 3.5, "effective_density_of_valence_states_at_300_K_per_cm3": 1.6e+20, "valence_top_at": "Γ", "distance_to_the_next_valence_band_eV": 0.09}, "structure": {"cell": {"a": 6.997, "b": 7.268, "c": 9.353, "alpha": 67.84, "beta": 90.06, "gamma": 72.96}, "sites": [["Fr", "2i", 0.1059, 0.1687, 0.179], ["Ta", "2i", 0.2615, 0.4678, 0.505], ["Si", "2i", 0.4786, 0.5686, 0.1254], ["S", "2i", 0.0714, 0.2442, 0.5326], ["S", "2i", 0.2005, 0.6411, 0.2113], ["S", "2i", 0.2946, 0.3445, 0.7938], ["S", "2i", 0.4211, 0.7388, 0.5095], ["S", "2i", 0.4218, 0.7416, 0.875]], "relaxed_in": "r²SCAN+rVV10", "starting_structure": "a guess, made by putting other elements into another crystal's structure, with its cell estimated from like compounds, by learned potentials and a fit to DFT's volumes"}, "ground_state": {"method": "r²SCAN+rVV10", "program": "dft", "energy_above_hull_meV_per_atom": 0, "magnetic_order": "none"}, "notes_on_the_results": {"notes": ["Electrons, whose edge lies at Γ: 0.23 mₑ at 5° from a, 1.15 at 22° from b and 120 normal to the ab plane, with a harmonic mean of 0.56. Their density-of-states mass, with all bands and valleys, is 1.49 mₑ. At the edge's own wavevector, the next band lies 0.97 eV higher. Among the states within 0.1 eV of the edge, that vertical distance falls to about 0.85 eV."]}, "run_times": {"this_property": ["r²SCAN+rVV10 single point with band energies, 5 runs (16 atoms, 24 k-points): from 34 s (bands at 74 k-points) to 68 s (bands at 320 k-points) on 16 vCPUs (Intel Xeon), summing to 4.3 min.", "r²SCAN+rVV10 single point with band energies (16 atoms, 24 k-points, bands at 1 k-point): 64 s on 4 vCPUs (Intel Xeon).", "BoltzTraP2, band interpolation and Boltzmann transport (16 atoms, 6 bands, 603 irreducible k-points): 7 s on 4 vCPUs (Intel Xeon).", "Together these used 74 vCPU-minutes."]}}